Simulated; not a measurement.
{"reaction": "Ti(NH2)2I2 + NH3 → Ti(NH2)3I + HI", "what": "Protolysis in the gas: the NH2 of NH3 takes the place of I on Ti, and that leaves with its H.", "about": "One reaction of two uncharged molecules in the gas. The first is a precursor for atomic layer or chemical vapour deposition, a fragment of one or the product of its earlier exchanges, and the other a co-reactant, etchant, by-product or radical that it may meet. Such reactions run where doses overlap, and are only analogues of those on a surface. The reaction was listed by rule, so the same pair may react faster in another way, and its molecules may never have been made. Each is taken as a monomer, though some, such as BH3 and many of Al's, dimerise. Formulas show which atoms are joined, and no multiple bonds.", "method": {"program": "PySCF 2.15.1, in Gaussian basis sets with density fitting. Elements beyond Kr have scalar-relativistic core potentials, and lighter ones no relativity.", "search": "The learned potential OrbMol-v2 searched each molecule's shapes, conformers and spins. It sought the path from random guesses with the bonds half made, and by drawing the free molecules together, and followed each saddle down on both sides. Isomers of one complex are taken to interconvert freely.", "structures": "The lowest few forms of each molecule and the lowest path's saddles were relaxed in ωB97X-D3(BJ), in def2-TZVP with def2-SVP on C and H. So were that path's intermediates, and the reactants' complex and the deepest one where the potential binds them by over 34 kJ/mol, in one whole spin. That functional also gave the harmonic vibrations (by finite differences), the dipoles, the Mayer bond orders and the Hirshfeld charges, whose free atoms are spherical, spin-restricted Hartree–Fock ones.", "energies": "Single points on those structures in def2-TZVPD, with no counterpoise correction. ωB97M-V is the main method, and each molecule has the spin that is lowest in it. Open shells are unrestricted, and so is a singlet saddle, pair's complex or molecule with a partly filled d shell, where ωB97X-D3(BJ) finds that lower. Those states were tested for stability only in that functional, from which the others start. The d⁰ molecules of Cr, Ru and Os were tested too, unless a doubt says otherwise, but are taken as open shells only where all four functionals prefer that by 8 kJ/mol or more, since exact exchange favours it. Other singlet molecules are restricted and untested. r²SCAN has no exact exchange, and usually puts barriers too low. Spin–orbit coupling is left out, but for the levels of free O, OH and halogen atoms, which are from separate first-order PBE0 runs in our DFT code.", "CCSD(T)": "On restricted Hartree–Fock orbitals with a frozen core, in def2-TZVPP, plus MP2's change on going to def2-QZVPP. It isn't extrapolated to a complete basis. Transition metals' outer s and p shells, and the d shells of Ga to Br and In to I, are correlated in these valence bases with no counterpoise correction, which overbinds their saddles and complexes (by up to 26 kJ/mol, or 39%, in a few tests in MP2).", "thermal_terms": "Ideal gases at 1 bar, of rigid rotors with unscaled harmonic vibrations, each in one conformer. The entropy of modes under about 100 cm⁻¹ is damped by Grimme's formula. All the methods share these terms.", "rates": "Transition-state theory from the free reactants over each saddle, with Eckart's tunnelling. That is in series with their meeting, as hard spheres 5 Å across, and with the products' parting, by detailed balance with such a meeting (or for a single product, with its falling apart at kT/h). They're forward rates, in the limit of high pressure, with any complex in a steady state. An error of 10 kJ/mol changes one eightfold at 300 °C. The shared entropies' error can be tenfold too, and isn't in the spread."}, "known_errors": ["Against measurements on small molecules, ωB97M-V missed three of our five marks. Its reaction enthalpies are off by 7 kJ/mol on average (8%) in 27 cases with no transition metal, which passed, and by 20 (24%) in 14 with one, which missed. Its 16 rates of abstraction are off threefold on average, which passed. Its 12 other rates are off twentyfold, and their changes between like cases by 106%, which missed. The worst are its only two of transition metals: Ti(NMe2)4 with NH3 is ten million times too slow, for no known reason, and Fe(CO)4 with H2, which changes spin, 20,000 times too fast. Its 20 activation energies are off by 7 kJ/mol (42%), which missed. In that order CCSD(T), which lacks that Ti case, is off by 6%, 16%, elevenfold, eightfold and 21%. Four more cases have no calculated rate. Nearly all the rates are of silanes and germanes, and none is of Mo, W, Ru, Rh or Ir, nor of an exchange between centres, a silylation, an addition to an oxo or a transfer of O.", "In 47 random cases with a rate, most of them small, a separate search from other random starts gave one over ten times higher in 1 (2%), by 300,000 times, and over ten times lower in 2.", "DFT refines only the potential's lowest saddle for a stage, unless that fails. "], "molecules": {"Ti(NH2)2I2": {"spin": "singlet", "reacting_bonds": ["Ti–I 2.55 Å, order 1.11"], "dipole_D": 3.63, "symmetry_number": 1}, "NH3": {"spin": "singlet", "reacting_bonds": ["H–N 1.01 Å, order 1.00"], "dipole_D": 1.7, "symmetry_number": 3}, "Ti(NH2)3I": {"spin": "singlet", "reacting_bonds": ["Ti–N 1.87 Å, order 1.19"], "dipole_D": 3.48, "symmetry_number": 3}, "HI": {"spin": "singlet", "reacting_bonds": ["H–I 1.61 Å, order 0.99"], "dipole_D": 0.51, "symmetry_number": 1}}, "reaction_enthalpy_at_298_K_kJ_mol": {"ωB97M-V": 58.4, "PW6B95-D3(BJ)": 70.7, "PBE0-D3(BJ)": 70.3, "r²SCAN-D4": 69.3, "CCSD(T)": 69.5, "range": "12.3 kJ/mol, 18% of their mean size", "signs": "agree"}, "of_which_zero_point_kJ_mol": -11.5, "reaction_entropy_at_298_K_J_mol_K": -7.6, "ωB97M-V_reaction_free_energy_at_1_bar_kJ_mol": {"100 °C": 60.8, "200 °C": 60.7, "300 °C": 60.2, "400 °C": 59.5}, "paths": [{"whole_spin": "singlet", "tries": 276, "path": "The lowest found. A lower one may exist.", "stages": [{"saddle_between": "the reactants' complex and the products' complex, by descents in DFT", "imaginary_mode_cm-1": "224i", "enthalpy_over_the_free_reactants_at_298_K_kJ_mol": {"ωB97M-V": 45.1, "PW6B95-D3(BJ)": 51.5, "PBE0-D3(BJ)": 38.4, "r²SCAN-D4": 36.3, "CCSD(T)": 50.4, "range": "15.2 kJ/mol, 34% of their mean size", "signs": "agree"}, "of_which_zero_point_kJ_mol": -7.7, "entropy_at_298_K_J_mol_K": -151.8, "parting": ["Ti–I 4.31 Å, order 0.04", "H–N 1.61 Å, order 0.18"], "forming": ["Ti–N 1.93 Å, order 0.94", "H–I 1.72 Å, order 0.79"], "charge_on_the_first_reactants_atoms_e": -0.04, "structure_Å": "Ti 0.00 0.00 0.00; I -0.72 -1.45 -3.99; I -0.89 1.81 1.59; N -1.21 -1.36 -0.30; H -1.42 -1.71 -1.23; H -1.81 -1.78 0.40; N 1.56 -0.77 0.65; H 1.74 -1.76 0.76; H 2.31 -0.22 1.05; N 0.41 0.73 -1.74; H 1.37 0.83 -2.06; H -0.13 -0.34 -2.82; H -0.12 1.54 -2.06"}], "lowest_complexes_found": [{"what": "the reactants' complex", "enthalpy_over_the_free_reactants_at_298_K_kJ_mol": {"ωB97M-V": -66.3, "PW6B95-D3(BJ)": -61.9, "PBE0-D3(BJ)": -63.6, "r²SCAN-D4": -59.4, "range": "6.9 kJ/mol, 11% of their mean size", "signs": "agree"}, "entropy_at_298_K_J_mol_K": -152.4, "parting": ["Ti–I 2.63 Å, order 0.98", "H–N 1.02 Å, order 0.96"], "forming": ["Ti–N 2.31 Å, order 0.35", "H–I 3.19 Å, order 0.00"], "charge_on_the_first_reactants_atoms_e": -0.23}]}], "rates": {"°C": [100, 200, 300, 400], "log10_rate_constant_cm3_per_molecule_and_s": {"ωB97M-V": [-20.7, -19.2, -18.2, -17.4], "PW6B95-D3(BJ)": [-21.6, -19.9, -18.7, -17.9], "PBE0-D3(BJ)": [-20.1, -18.5, -17.6, -16.9], "r²SCAN-D4": [-19.9, -18.3, -17.4, -16.7], "CCSD(T)": [-21.4, -19.8, -18.6, -17.8], "range": [1.7, 1.6, 1.3, 1.2]}, "ωB97M-V_log10_chance_per_collision": [-11.4, -10.0, -9.0, -8.3], "ωB97M-V_limited_at_300_°C_by": "a saddle", "ωB97M-V_tunnelling_factor_at_the_highest_saddle": [1.0, 1.0, 1.0, 1.0]}, "run_times": ["search over shapes, conformers and spins, with the learned potential OrbMol-v2, 4 runs (2 to 11 atoms): 7 to 36 s each on 4 vCPUs (AMD EPYC, Intel Xeon).", "ωB97X-D3(BJ) relaxations and vibrations, and single points in four functionals, in PySCF, 2 runs (9 to 11 atoms): 508 to 847 s each on 8 vCPUs (AMD EPYC).", "ωB97X-D3(BJ) relaxations and vibrations, and single points in four functionals, in PySCF, 2 runs (2 to 4 atoms): 11 to 16 s each on 4 vCPUs (AMD EPYC).", "search for a reaction's path, with the learned potential OrbMol-v2, 2 runs (13 atoms): 338 to 605 s each on 16 vCPUs (AMD EPYC).", "ωB97X-D3(BJ) saddle search and vibrations, and single points in four functionals, in PySCF (13 atoms): 4,903 s on 8 vCPUs (AMD EPYC).", "ωB97X-D3(BJ) relaxation of a complex, its vibrations, and single points in four functionals, in PySCF (13 atoms): 2,507 s on 8 vCPUs (Intel Xeon).", "CCSD(T) in a triple-zeta basis, and MP2 in that and a quadruple-zeta one, in PySCF (13 atoms): 3,728 s on 32 vCPUs (AMD EPYC).", "CCSD(T) in a triple-zeta basis, and MP2 in that and a quadruple-zeta one, in PySCF, 2 runs (9 to 11 atoms): 1,769 to 2,400 s each on 16 vCPUs (AMD EPYC).", "CCSD(T) in a triple-zeta basis, and MP2 in that and a quadruple-zeta one, in PySCF, 2 runs (2 to 4 atoms): 5 to 8 s each on 4 vCPUs (AMD EPYC)."]}